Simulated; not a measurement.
{"formula": "Ba3Tc2O9", "space_group": "R-3m", "property": "a calculation that gave no result", "of": {"calculation": "magnetocrystalline anisotropy", "settings": {"functional": "r2SCAN", "self-consistent": false}}, "method": {"name": "magnetocrystalline anisotropy, for the crystal as relaxed in r²SCAN", "program": "dft"}, "notes": ["The remaining notes are on the crystal's structure and ground state.", "Without a U, r²SCAN can turn an insulating oxide or halide with moments into a metal.", "r²SCAN can give a metal moments that are too large, or that the real one lacks, and can choose the wrong order."], "caution": "The crystal's structure or ground state is in some doubt; see the notes after the results.", "structure": {"cell": {"a": 5.701, "c": 20.692}, "sites": [["Ba", "3a", 0, 0, 0], ["Ba", "6c", 0, 0, 0.2145], ["Tc", "6c", 0, 0, 0.3933], ["O", "9e", 0.5, 0, 0], ["O", "18h", 0.1577, 0.8423, 0.5619]], "relaxed_in": "r²SCAN", "starting_structure": "a guess, made by putting other elements into another crystal's structure, and relaxing or resizing it with learned potentials"}, "ground_state": {"method": "r²SCAN", "program": "dft", "energy_above_hull_meV_per_atom": 0, "magnetic_order": "ferromagnetic"}, "notes_on_the_results": {"notes": ["The anisotropy is not settled, since the spins' response to spin–orbit coupling could not be solved.", "The remaining notes are on the crystal's structure and ground state.", "The Tc ions lie on a symmetry axis and, by a rough count from the net moment, may have their d level partly filled. Uniform strains that split it led to no clearly lower state, but no run started from a Jahn–Teller distortion that alternates from ion to ion. So r²SCAN could have missed a gap that needs such a distortion, or an order of the orbitals or charges."]}, "run_times": {"this_calculation": ["r²SCAN single point with force-theorem magnetic anisotropy, stopped by an error (14 atoms, 245 k-points, spin-polarised): 43 s on 16 vCPUs (Intel Xeon)."]}}